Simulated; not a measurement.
{"material": "R-3m LiPb(11-20) on F-43m ErNiSb(110)", "family": "metals on semiconductors and insulators", "design": {"substrate": "ErNiSb", "film": "LiPb", "fit": 1}, "method": "One abrupt interface between two stoichiometric slabs in vacuum, at 0 K, with the film strained to the substrate. Indices are on the axes of each space group's standard setting. Each crystal was relaxed beforehand in r²SCAN+rVV10 in VASP. The learned potential PET-MAD ranked its faces and endings, and with D3 chose the arrangement, and but for magnetic metals and some other magnets set the film's thinning and inner displacements and each slab's far face, which DFT holds as they are. r²SCAN+rVV10 in our DFT code (PAW, 480 eV, dipole correction) relaxed up to 6 Å on each side of the interface, and the same atoms of each slab alone, for up to three pairs of endings. The values are those of the pair with the highest work of separation less the cost of its two cuts, which is the potential's less what the bare slabs gain in DFT. Band edges are those of the unstrained bulk crystals in HSE06, plus any spin–orbit shift from r²SCAN in VASP, lined up by the atoms' potentials in each slab's middle, and followed to the interface along any field there.", "check_against_measurements": {"summary": "The barriers were compared with published measurements on 249 pairs, whatever face was measured and with a pair's two barriers related by its measured gap, and were 0.45 eV off for electrons and 0.53 for holes (root mean square), with the largest misses on wide gaps. Their differences between two substrates under one metal beat predicting none, though for electrons only narrowly without the gaps of over 5 eV, but those between two metals on one substrate didn't: they were 0.44 eV off against 0.38, though 70% of those measured at 0.2 eV or more had the right sign. The works were compared with those of 62 pairs, mostly from liquid drops on ceramics or glass and then raised by 28% (the median by which the solid metals' calculated surface energies exceed their liquids' measured surface tensions), and were 0.76 J/m² too high on average, most of all on nitrides, SiC and diamond, and their differences were worse than predicting none (1.04 against 0.54 J/m²). The dipole is unchecked. Where two metals' barriers were calculated to differ by 0.65 eV or more, the measured difference was typically a third of that, so a ranking of metals is the calculation's, and may not hold in real contacts. The 25 electron barriers that were calculated at 0.6 eV or less, with 1.5 eV or more for holes, were 0.5 eV too low on average. About a fifth of the library was added after this comparison: most of its magnets, ordered alloys and semimetals, every crystal of over 24 atoms, and those with Pr, Nd or a noble gas. Eleven electron barriers with those metals, seven of them Cr's, were then 0.77 eV off, or 0.43 without Cr on BN, which was 2.2 eV too low. Three more were stopped unfinished.", "properties": {"electron barrier": {"bar": "missed, with an error in a change of substrate of 0.63 eV, against a bar of 0.40 and 1.31 for predicting no change", "least_change_taken_as_resolved": "0.65 eV"}, "hole barrier": {"bar": "missed, with an error in a change of substrate of 0.80 eV, against a bar of 0.40 and 1.71 for predicting no change", "least_change_taken_as_resolved": "0.8 eV"}}, "failed": {"a barrier's change between two metals on one substrate": "an error of 0.44 eV, against a bar of 0.40 and 0.38 for predicting no change", "work of separation": "an error in a change of 1.04 J/m², against a bar of 0.45 and 0.54 for predicting no change"}}, "known_limit": "Against measurements of liquid metals on crystals with a gap, this method's works of separation did worse than predicting no change. They are those of ideal, clean faces, and can be many times the measured ones, above all on diamond, SiC and nitrides. Where our DFT code holds a lanthanide's 4f shell in the core, it uses pslibrary's PAW files with an added f projector. That projector was set by agreement with VASP, so a repeat in VASP isn't wholly independent.", "warnings": ["The 4f electrons of Er are held in the core, as for a trivalent atom, by pslibrary's PAW files with an added f projector that was set by agreement with VASP.", "Nothing tests how far the two crystals would react in time, or whether this interface could be grown. Other faces, endings or oxygen contents can give very different values."], "caution": "Some of these results are doubtful; see the notes after them.", "substrate": {"formula": "ErNiSb", "space_group": "F-43m", "lattice_lengths_A": [6.252, 6.252, 6.252], "face": "(110)", "cells_in_the_ending": 1, "outer_planes_before_relaxing": "ErNiSb, ErNiSb at 2.2 Å", "on_the_relaxed_bare_face": "each element's outermost atom lies at a depth of 0.0 Å for Sb, 0.1 Å for Er and 0.3 Å for Ni", "hse06_gap_eV": 0.4, "r2scan_rvv10_gap_without_spin_orbit_coupling_eV": 0.38, "spin_orbit_coupling_included": true, "bare_ionisation_energy_eV": 3.89, "bare_electron_affinity_eV": 3.5}, "film": {"formula": "LiPb", "space_group": "R-3m", "lattice_lengths_A": [4.973, 4.973, 6.115], "face": "(11-20)", "cells_in_the_ending": 1, "outer_planes_before_relaxing": "LiPb, LiPb at 2.5 Å", "on_the_relaxed_bare_face": "each element's outermost atom lies at a depth of 0.0 Å for Pb and 0.0 Å for Li", "note": "The lattice lengths are the unstrained crystal's, and the bare levels the strained film's.", "bare_work_function_eV": 3.87}, "fit": "3 cells of LiPb(11-20) on 2 of ErNiSb(110), with [0001] along [001], in 55.3 Å² and 90 atoms; the film is strained by +2.6% and +2.2% in the plane and −2.6% along its normal", "values": {"electron_barrier_eV": 0.23, "hole_barrier_eV": 0.17, "work_of_separation_J_per_m2": 1.56, "shortest_distance_across_A": 2.73, "interface_dipole_eV": 0.15}, "standard_errors": {}, "definitions": {"electron_barrier_eV": "The substrate's conduction edge less the Fermi level.", "hole_barrier_eV": "The Fermi level less the substrate's valence edge.", "work_of_separation_J_per_m2": "The energy to part the interface into two relaxed slabs, with the film still strained.", "shortest_distance_across_A": "The shortest distance between an atom of the substrate and one of the film.", "interface_dipole_eV": "How far joining raises the film's levels against the substrate's, from where a common vacuum level puts them."}, "search": ["the learned potential PET-MAD, with D3's dispersion, relaxed 32 placings, and has a work of separation of 1.57 J/m² for this one", "ErNiSb ends, before relaxing and in one cell of its face, in ErNiSb, ErNiSb at 2.2 Å", "LiPb ends, before relaxing and in one cell of its face, in LiPb, LiPb at 2.5 Å", "the potential has no spin, and was given Y in place of Er"], "other_endings": [], "bonding": "shortest distance across 2.73 Å (Pb–Ni, the film's atom first); contacts within 1.17 times their covalent radii and 0.7 Å of both atoms' shortest: Pb–Ni 3.6 per nm² at 2.73–2.77 Å, Li–Ni 3.6 per nm² at 2.74–2.77 Å, Li–Sb 5.4 per nm² at 2.76–2.98 Å, Pb–Er 5.4 per nm² at 3.08–3.17 Å, Li–Er 1.8 per nm² at 3.22 Å, Pb–Sb 1.8 per nm² at 3.32 Å", "structure": {"cell_A": [[0.0, 6.252, 0.0], [-8.841, 0.0, 0.0], [0.0, 0.0, 46.08]], "symbols": "Er Ni Sb Er Ni Sb Er Ni Sb Er Ni Sb Er Ni Sb Er Ni Sb Er Ni Sb Er Ni Sb Er Ni Sb Er Ni Sb Er Ni Sb Er Ni Sb Er Ni Sb Er Ni Sb Er Ni Sb Er Ni Sb Er Ni Sb Er Ni Sb Er Ni Sb Er Ni Sb Li Pb Li Pb Li Pb Li Pb Li Pb Li Pb Li Pb Li Pb Li Pb Li Pb Li Pb Li Pb Li Pb Li Pb Li Pb", "substrate_atoms": 60, "positions_from_the_learned_potential_A": [[-2.21, 3.18, 6.89], [-4.42, 1.49, 7.09], [-2.21, 0.06, 6.84], [-4.42, 0.0, 9.16], [-2.21, 4.66, 9.16], [-4.42, 3.14, 9.14], [-2.21, 3.13, 11.4], [-4.42, 1.56, 11.4], [-2.21, 0.0, 11.4], [-4.42, 6.25, 13.61], [-2.21, 4.69, 13.61], [-4.42, 3.13, 13.61], [-2.21, 3.13, 15.82], [-4.42, 1.56, 15.82], [-2.21, 0.0, 15.82], [-4.42, 0.0, 18.03], [-2.21, 4.69, 18.03], [-4.42, 3.13, 18.03], [-2.21, 3.13, 20.24], [-4.42, 1.56, 20.24], [-2.21, 0.0, 20.24], [-4.42, 6.25, 22.48], [-2.21, 4.69, 22.47], [-4.42, 3.12, 22.47], [-2.21, 3.12, 24.7], [-4.42, 1.56, 24.68], [-2.21, 6.24, 24.74], [-4.43, 0.11, 26.97], [-2.18, 4.65, 26.95], [-4.42, 3.22, 26.9], [-6.63, 3.18, 6.89], [-0.0, 1.49, 7.09], [-6.63, 0.06, 6.84], [-8.84, 0.0, 9.16], [-6.63, 4.66, 9.16], [-0.0, 3.14, 9.14], [-6.63, 3.13, 11.4], [0.0, 1.56, 11.4], [-6.63, 0.0, 11.4], [-8.84, 6.25, 13.61], [-6.63, 4.69, 13.61], [0.0, 3.13, 13.61], [-6.63, 3.13, 15.82], [0.0, 1.56, 15.82], [-6.63, 0.0, 15.82], [0.0, 0.0, 18.03], [-6.63, 4.69, 18.03], [-8.84, 3.13, 18.03], [-6.63, 3.13, 20.24], [-8.84, 1.56, 20.24], [-6.63, 0.0, 20.24], [-8.84, 0.0, 22.49], [-6.63, 4.69, 22.48], [-8.84, 3.12, 22.48], [-6.63, 3.14, 24.72], [-8.84, 1.55, 24.71], [-6.63, 6.25, 24.74], [-8.84, 0.05, 26.99], [-6.65, 4.67, 27.0], [-8.84, 3.19, 26.95], [-8.59, 4.85, 39.24], [-8.6, 1.73, 39.24], [-7.11, 0.69, 36.76], [-1.22, 5.89, 36.84], [-8.59, 4.85, 34.37], [-8.59, 1.72, 34.37], [-6.92, 0.88, 32.0], [-1.19, 5.87, 32.17], [-8.83, 4.45, 29.69], [-0.03, 1.54, 29.82], [-2.7, 0.68, 39.24], [-2.7, 3.81, 39.24], [-1.22, 2.77, 36.76], [-4.17, 1.73, 36.84], [-2.69, 0.68, 34.37], [-2.69, 3.81, 34.37], [-1.16, 2.83, 32.05], [-4.04, 1.94, 31.87], [-2.55, 2.77, 28.87], [-2.51, 5.89, 29.35], [-5.65, 2.77, 39.24], [-5.65, 5.89, 39.24], [-4.17, 4.85, 36.76], [-7.11, 3.81, 36.84], [-5.64, 2.76, 34.37], [-5.64, 5.89, 34.37], [-4.15, 5.1, 31.71], [-6.97, 3.95, 31.97], [-6.22, 2.82, 28.97], [-6.33, 5.94, 29.42]], "relaxed_positions_A": [[-2.21, 3.18, 6.89], [-4.42, 1.49, 7.09], [-2.21, 0.06, 6.84], [-4.42, 0.0, 9.16], [-2.21, 4.66, 9.16], [-4.42, 3.14, 9.14], [-2.21, 3.13, 11.4], [-4.42, 1.56, 11.4], [-2.21, 0.0, 11.4], [-4.42, 6.25, 13.61], [-2.21, 4.69, 13.61], [-4.42, 3.13, 13.61], [-2.21, 3.13, 15.82], [-4.42, 1.56, 15.82], [-2.21, 0.0, 15.82], [-4.42, 0.0, 18.03], [-2.21, 4.69, 18.03], [-4.42, 3.13, 18.03], [-2.21, 3.13, 20.24], [-4.42, 1.56, 20.24], [-2.21, 0.0, 20.24], [-4.42, 6.25, 22.46], [-2.21, 4.69, 22.46], [-4.42, 3.12, 22.44], [-2.21, 3.13, 24.66], [-4.42, 1.56, 24.63], [-2.2, 6.26, 24.68], [-4.43, 0.09, 26.87], [-2.18, 4.69, 26.86], [-4.42, 3.19, 26.81], [-6.63, 3.18, 6.89], [-0.0, 1.49, 7.09], [-6.63, 0.06, 6.84], [-8.84, 0.0, 9.16], [-6.63, 4.66, 9.16], [-0.0, 3.14, 9.14], [-6.63, 3.13, 11.4], [0.0, 1.56, 11.4], [-6.63, 0.0, 11.4], [-8.84, 6.25, 13.61], [-6.63, 4.69, 13.61], [0.0, 3.13, 13.61], [-6.63, 3.13, 15.82], [0.0, 1.56, 15.82], [-6.63, 0.0, 15.82], [0.0, 0.0, 18.03], [-6.63, 4.69, 18.03], [-8.84, 3.13, 18.03], [-6.63, 3.13, 20.24], [-8.84, 1.56, 20.24], [-6.63, 0.0, 20.24], [-8.84, 0.0, 22.46], [-6.63, 4.7, 22.46], [-8.84, 3.13, 22.45], [-6.63, 3.14, 24.67], [-8.84, 1.56, 24.67], [-6.64, 6.26, 24.68], [-8.84, 0.06, 26.92], [-6.66, 4.72, 26.9], [-8.83, 3.21, 26.86], [-8.61, 4.81, 39.18], [-8.62, 1.68, 39.19], [-7.14, 0.64, 36.71], [-1.24, 5.85, 36.79], [-8.61, 4.8, 34.31], [-8.61, 1.68, 34.31], [-6.91, 0.82, 31.95], [-1.23, 5.81, 32.08], [-8.84, 4.48, 29.56], [0.0, 1.52, 29.72], [-2.72, 0.64, 39.18], [-2.72, 3.77, 39.19], [-1.24, 2.73, 36.71], [-4.19, 1.68, 36.79], [-2.71, 0.64, 34.31], [-2.71, 3.76, 34.31], [-1.12, 2.82, 31.97], [-4.02, 1.92, 31.71], [-2.56, 2.79, 28.8], [-2.55, 5.92, 29.27], [-5.67, 2.72, 39.18], [-5.67, 5.85, 39.19], [-4.19, 4.81, 36.71], [-7.14, 3.77, 36.79], [-5.66, 2.72, 34.31], [-5.66, 5.85, 34.31], [-4.18, 5.06, 31.7], [-7.01, 3.9, 31.86], [-6.21, 2.85, 28.89], [-6.29, 5.95, 29.35]], "largest_force_eV_per_A": 0.04}, "notes_on_the_results": {"warnings": ["The joined cell has rearranged, moving an atom of Li in LiPb by 2.3 Å, and another search could end elsewhere."]}, "run_times": ["structure search with the learned potential PET-MAD and D3 (90 atoms): 159 s on 16 vCPUs (AMD EPYC).", "r²SCAN+rVV10 potentials and edges of a bulk crystal in our DFT code (3 atoms): 5 s on 16 vCPUs (AMD EPYC).", "HSE06 band edges of a bulk crystal in our DFT code (3 atoms): 26 s on 16 vCPUs (AMD EPYC).", "r²SCAN+rVV10 relaxation of a slab in our DFT code, 3 runs (30 to 90 atoms): 19 to 588 s each on 16 vCPUs (AMD EPYC, Intel Xeon).", "r²SCAN+rVV10 single point of a slab in our DFT code, 3 runs (30 to 90 atoms): 33 to 416 s each on 16 vCPUs (AMD EPYC, Intel Xeon)."]}